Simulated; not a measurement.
{"subject": "Diffusion of Pt along the coincidence interface of Cu(111) with β-Si3N4(0001)", "series": ["Solutes and the host's own atoms diffusing along the coincidence interface of Cu(111) with β-Si3N4(0001), in which the moving element changes", "Diffusion of Pt along interfaces of Cu (fcc), in which the liner or cap changes"], "method": "Plane-wave PAW r²SCAN, at a cutoff of 570 eV, with no spin–orbit coupling, zero-point energy, tunnelling or entropy. The periodic cell has 116 sites and one defect, 7.6 Å from its images. Its size is fixed, as are the atoms at its second interface, 14.0 Å away through the Cu and 11.9 Å on the other side. The perfect crystal's cell has 108 sites, and meshes that are about as dense. A learned potential proposed the defect's forms and the hops between them, some of several atoms at once, from 4.5 Å into the Cu, where heights are negative, to 1.0 Å beyond the interface. The guest wasn't tried on the sites of the Si3N4 or inside that, where it may lie lower. An optimiser of ours then relaxed on r²SCAN's forces the forms that might be lowest, and the forms and saddles of the lowest routes, aiming at 0.03 eV/Å, on 6 k-points and with a Gaussian smearing of 0.25 eV. Those runs had no spin. It passed by those of the host's hops that the potential, corrected by the case's DFT results, put about 0.3 eV or more under their route's top. Hops in which atoms pass from site to site in a ring round the cell were left out. Each relaxed hop was traced from end to end, in steps that move no atom by more than about 1 Å, so a short one may have no points but its ends and its top. No frequencies were calculated. Each energy is a single point on 42 k-points, with a search for lower electronic states, extrapolated from a smearing of 0.15 eV. There the program solves a few k-points and interpolates to the rest, and the search's trials take a coarser mesh. The other methods are such single points on r²SCAN's deciding structures, on 42 k-points, scaled to their own volume of Cu: PBEsol (480 eV, lengths × 0.9964) and RPBE (480 eV, lengths × 1.0269). Lengths, charges and moments are r²SCAN's. A route is a chain of hops that carries Pt on without end, at least partly along the named direction, and its migration barrier is its highest point over that defect's lowest form. A guest and its vacancy or extra atom travel together, within about half the cell's width, so routes on which they part are left out. Each activation energy counts from the lowest state in its own cell, so where the interface binds the mover it can have a higher one than the crystal and still carry more. An activation energy adds the cost of forming that defect from the lowest state of Pt in the same cell, with the host's atoms taken from or given to the perfect crystal.", "known_errors": "In random cases without a gap, a second search, twice as hard and on another potential, changed the easiest direction's value by 0.03 eV on average (2% of the mean value), and by over 0.1 eV in 4 of 32, and the other direction's by 0.02 eV on average (1% of the mean value), and by over 0.1 eV in 3 of 32. In tests, mostly of metals' grain boundaries, a new search in a cell of about twice the area changed the easiest direction's value by 0.15 eV on average (8% of the mean value), and by over 0.1 eV in 7 of 12, and the other direction's by 0.13 eV on average (6% of the mean value), and by over 0.1 eV in 3 of 11. One ordered boundary or interface at 0 K isn't a real one, which is more disordered and has many routes.", "lab_check": "This sort missed its lab check, of activation energies along wires' interfaces. Differences between liners or caps were off by 0.39 eV, or 128% of their measured size. Real liners and caps are often amorphous, and ours are crystals.", "clean_interface": {"method": "r²SCAN", "surface_cells_of_wire_and_partner": [9, 1], "angle_between_their_shortest_lattice_vectors_deg": 0.0, "wire_strain_percent": 0, "partner_principal_strains_percent": [-0.3, -0.3], "wire_thickness_A": 14.0, "partner_thickness_A": 11.8, "wire_atoms_in_a_full_layer": 9, "wire_atoms_added_at_the_interface": -3, "wires_outer_layers": [{"atoms": 6, "spacing_from_the_partners_first_layer_A": 1.36}], "pairs_across_the_interface": {"Cu-N": {"shortest_A": 2.0, "within_2.44_A": {"pairs_per_nm2": 12.0, "mean_A": 2.01}}, "Cu-Si": {"shortest_A": 2.43, "within_2.92_A": {"pairs_per_nm2": 12.0, "mean_A": 2.51}}}, "work_of_parting_one_layer_within_the_wire_J_m2": 2.68, "found_by": "learned potentials' searches over translations and the number of the wire's atoms, with the lowest forms relaxed in r²SCAN. The orientation and termination were chosen, and the interface was kept sharp."}, "doubts": ["Some of these results are doubtful; see the notes after them."], "in_the_perfect_crystal": [{"defect": "Pt on a site", "searched": {"PET-MAD": {"starts": 5, "forms": 1}, "r²SCAN": {"forms": 1}}, "forms": [{"form": "A", "Pt": {"neighbours_A": {"Cu": [2.57, 2.57, 2.57, 2.57, 2.57, 2.57, 2.57, 2.57, 2.57, 2.57, 2.57, 2.58]}, "next_atom_beyond_those_A": 3.58, "Voronoi_volume_A3": 12.1, "from_the_nearest_Cu_site_A": 0.0, "Bader_charge_e": -0.74}, "over_the_lowest_form_eV": {"r²SCAN": 0.0}}], "lowest_form_over_the_lowest_state_of_Pt_here_eV": {"r²SCAN": 0.0, "PBEsol": 0.0, "RPBE": 0.0}}, {"defect": "Pt in place of Cu, with one Cu vacancy", "searched": {"PET-MAD": {"starts": 20, "forms": 6, "paths": 8}, "r²SCAN": {"forms": 6, "paths": 1}}, "forms": [{"form": "A", "Pt": {"neighbours_A": {"Cu": [2.56, 2.56, 2.57, 2.57, 2.57, 2.57, 2.57, 2.57, 2.58, 2.58, 2.58, 2.58]}, "next_atom_beyond_those_A": 3.58, "Voronoi_volume_A3": 12.0, "from_the_nearest_Cu_site_A": 0.02, "Bader_charge_e": -0.75}, "emptiest_Cu_site_before_it_was_emptied": {"neighbours_A": {"Cu": [2.53, 2.53, 2.53, 2.53, 2.53, 2.53, 2.53, 2.53, 2.53, 2.53, 2.53, 2.53]}, "next_atom_beyond_those_A": 3.58, "Voronoi_volume_A3": 11.4}, "nearest_atom_to_that_site_now_A": 2.5, "Pt_to_that_A": 3.56, "over_the_lowest_form_eV": {"r²SCAN": 0.0}}, {"form": "B", "Pt": {"neighbours_A": {"Cu": [2.54, 2.54, 2.54, 2.54, 2.56, 2.57, 2.59, 2.59, 2.59, 2.59, 2.6]}, "next_atom_beyond_those_A": 3.51, "Voronoi_volume_A3": 13.0, "from_the_nearest_Cu_site_A": 0.06, "Bader_charge_e": -0.71}, "emptiest_Cu_site_before_it_was_emptied": {"neighbours_A": {"Cu": [2.53, 2.53, 2.53, 2.53, 2.53, 2.53, 2.53, 2.53, 2.53, 2.53, 2.53, 2.53]}, "next_atom_beyond_those_A": 3.58, "Voronoi_volume_A3": 11.4}, "nearest_atom_to_that_site_now_A": 2.46, "Pt_to_that_A": 2.46, "over_the_lowest_form_eV": {"r²SCAN": 0.0}}, {"form": "C", "Pt": {"neighbours_A": {"Cu": [2.57, 2.57, 2.57, 2.57, 2.58, 2.58, 2.58, 2.58, 2.58, 2.58, 2.58, 2.58]}, "next_atom_beyond_those_A": 3.58, "Voronoi_volume_A3": 12.1, "from_the_nearest_Cu_site_A": 0.01, "Bader_charge_e": -0.74}, "emptiest_Cu_site_before_it_was_emptied": {"neighbours_A": {"Cu": [2.53, 2.53, 2.53, 2.53, 2.53, 2.53, 2.53, 2.53, 2.53, 2.53, 2.53, 2.53]}, "next_atom_beyond_those_A": 3.58, "Voronoi_volume_A3": 11.4}, "nearest_atom_to_that_site_now_A": 2.48, "Pt_to_that_A": 6.68, "over_the_lowest_form_eV": {"r²SCAN": 0.02}}, {"form": "D", "Pt": {"neighbours_A": {"Cu": [2.57, 2.57, 2.57, 2.57, 2.58, 2.58, 2.58, 2.58, 2.58, 2.58, 2.58, 2.58]}, "next_atom_beyond_those_A": 3.57, "Voronoi_volume_A3": 12.1, "from_the_nearest_Cu_site_A": 0.01, "Bader_charge_e": -0.74}, "emptiest_Cu_site_before_it_was_emptied": {"neighbours_A": {"Cu": [2.53, 2.53, 2.53, 2.53, 2.53, 2.53, 2.53, 2.53, 2.53, 2.53, 2.53, 2.53]}, "next_atom_beyond_those_A": 3.58, "Voronoi_volume_A3": 11.4}, "nearest_atom_to_that_site_now_A": 2.49, "Pt_to_that_A": 5.65, "over_the_lowest_form_eV": {"r²SCAN": 0.04}}], "lowest_form_over_the_lowest_state_of_Pt_here_eV": {"r²SCAN": 1.12, "PBEsol": 1.22, "RPBE": 0.96}, "main_hops": [{"hop": 1, "between_forms": ["B", "B"], "atoms_that_move_A": [["Pt", 2.4]], "Pt_at_the_top": {"neighbours_A": {"Cu": [2.43, 2.43, 2.43, 2.43, 2.72, 2.72, 2.72, 2.72]}, "next_atom_beyond_those_A": 3.3, "Voronoi_volume_A3": 15.0, "Bader_charge_e": -0.6}, "top_over_its_two_ends_eV": {"r²SCAN": [1.19, 1.19]}, "top_over_the_lowest_form_eV": {"r²SCAN": 1.19}}], "lowest_route_in_any_direction": {"hops_in_a_repeat": 5, "repeat_A": 2.53, "highest_hop": 1, "migration_barrier_eV": {"r²SCAN": 1.19, "PBEsol": 1.21, "RPBE": 1.09}}}, {"defect": "Pt as an interstitial, or on a site beside an interstitial Cu atom", "not_calculated": "The learned potential put this defect's forms, and any routes that it found, over 1 eV above another's."}], "at_the_interface": [{"defect": "Pt on a site", "searched": {"PET-MAD": {"starts": 21, "forms": 5}, "r²SCAN": {"forms": 4}}, "forms": [{"form": "A", "Pt": {"height_A": -2.65, "neighbours_A": {"Cu": [2.46, 2.53, 2.53, 2.57, 2.57, 2.6, 2.61, 2.61, 2.62, 2.62, 2.62]}, "next_atom_beyond_those_A": 3.43, "Voronoi_volume_A3": 13.0, "from_the_nearest_Cu_site_A": 0.08, "Bader_charge_e": -0.71}, "over_the_lowest_form_eV": {"r²SCAN": 0.0}}, {"form": "B", "Pt": {"height_A": -0.74, "neighbours_A": {"N": [2.17], "Si": [2.35], "Cu": [2.46, 2.53, 2.53, 2.56, 2.59, 2.65, 2.67]}, "next_atom_beyond_those_A": 3.11, "Voronoi_volume_A3": 12.9, "from_the_nearest_Cu_site_A": 0.13, "Bader_charge_e": -0.83}, "over_the_lowest_form_eV": {"r²SCAN": 0.04}}, {"form": "C", "Pt": {"height_A": -2.71, "neighbours_A": {"Cu": [2.54, 2.54, 2.54, 2.56, 2.58, 2.58, 2.58, 2.58, 2.59, 2.59, 2.59, 2.6]}, "next_atom_beyond_those_A": 3.56, "Voronoi_volume_A3": 12.0, "from_the_nearest_Cu_site_A": 0.03, "Bader_charge_e": -0.78}, "over_the_lowest_form_eV": {"r²SCAN": 0.07}}], "lowest_form_over_the_lowest_state_of_Pt_here_eV": {"r²SCAN": 0.0, "PBEsol": 0.0, "RPBE": 0.0}}, {"defect": "Pt in place of Cu, with one Cu vacancy", "searched": {"PET-MAD": {"starts": 102, "forms": 70, "paths": 148}, "r²SCAN": {"forms": 16, "paths": 10, "further_tops_looked_at": 5}}, "forms": [{"form": "A", "Pt": {"height_A": -2.6, "neighbours_A": {"Cu": [2.46, 2.54, 2.54, 2.57, 2.58, 2.62, 2.62, 2.63, 2.64, 2.64, 2.64]}, "next_atom_beyond_those_A": 3.38, "Voronoi_volume_A3": 13.1, "from_the_nearest_Cu_site_A": 0.14, "Bader_charge_e": -0.71}, "emptiest_Cu_site_before_it_was_emptied": {"height_A": -0.68, "neighbours_A": {"N": [2.01]}, "next_atom_beyond_those_A": 2.46, "Voronoi_volume_A3": 12.8}, "nearest_atom_to_that_site_now_A": 2.09, "Pt_to_that_A": 4.34, "over_the_lowest_form_eV": {"r²SCAN": 0.0}}, {"form": "B", "Pt": {"height_A": -2.64, "neighbours_A": {"Cu": [2.43, 2.52, 2.53, 2.58, 2.58, 2.61, 2.61, 2.61, 2.62, 2.62, 2.62]}, "next_atom_beyond_those_A": 3.45, "Voronoi_volume_A3": 12.9, "from_the_nearest_Cu_site_A": 0.11, "Bader_charge_e": -0.74}, "emptiest_Cu_site_before_it_was_emptied": {"height_A": -0.68, "neighbours_A": {"N": [2.01]}, "next_atom_beyond_those_A": 2.46, "Voronoi_volume_A3": 12.8}, "nearest_atom_to_that_site_now_A": 2.09, "Pt_to_that_A": 3.41, "over_the_lowest_form_eV": {"r²SCAN": 0.03}}, {"form": "C", "Pt": {"height_A": -0.77, "neighbours_A": {"N": [2.14], "Si": [2.32], "Cu": [2.45, 2.48, 2.58, 2.66, 2.71, 2.74]}, "next_atom_beyond_those_A": 3.1, "Voronoi_volume_A3": 14.4, "from_the_nearest_Cu_site_A": 0.24, "Bader_charge_e": -0.8}, "emptiest_Cu_site_before_it_was_emptied": {"height_A": -0.68, "neighbours_A": {"N": [2.01]}, "next_atom_beyond_those_A": 2.46, "Voronoi_volume_A3": 12.8}, "nearest_atom_to_that_site_now_A": 2.13, "Pt_to_that_A": 2.26, "over_the_lowest_form_eV": {"r²SCAN": 0.03}}, {"form": "D", "Pt": {"height_A": -2.62, "neighbours_A": {"Cu": [2.45, 2.53, 2.56, 2.58, 2.59, 2.59, 2.6, 2.61, 2.61, 2.62]}, "next_atom_beyond_those_A": 3.4, "Voronoi_volume_A3": 13.8, "from_the_nearest_Cu_site_A": 0.13, "Bader_charge_e": -0.69}, "emptiest_Cu_site_before_it_was_emptied": {"height_A": -2.68, "neighbours_A": {"Cu": [2.41, 2.51, 2.51, 2.53, 2.54, 2.55, 2.55, 2.56, 2.56, 2.56, 2.56]}, "next_atom_beyond_those_A": 3.48, "Voronoi_volume_A3": 12.3}, "nearest_atom_to_that_site_now_A": 2.34, "Pt_to_that_A": 2.66, "over_the_lowest_form_eV": {"r²SCAN": 0.44}}, {"form": "E", "Pt": {"height_A": -2.65, "neighbours_A": {"Cu": [2.45, 2.54, 2.55, 2.57, 2.57, 2.58, 2.59, 2.59, 2.61, 2.62]}, "next_atom_beyond_those_A": 3.42, "Voronoi_volume_A3": 13.6, "from_the_nearest_Cu_site_A": 0.08, "Bader_charge_e": -0.7}, "emptiest_Cu_site_before_it_was_emptied": {"height_A": -2.68, "neighbours_A": {"Cu": [2.41, 2.51, 2.51, 2.53, 2.54, 2.55, 2.55, 2.56, 2.56, 2.56, 2.56]}, "next_atom_beyond_those_A": 3.48, "Voronoi_volume_A3": 12.3}, "nearest_atom_to_that_site_now_A": 2.31, "Pt_to_that_A": 2.63, "over_the_lowest_form_eV": {"r²SCAN": 0.46}}], "lowest_form_over_the_lowest_state_of_Pt_here_eV": {"r²SCAN": 0.7, "PBEsol": 0.8, "RPBE": 0.6}, "main_hops": [{"hop": 1, "between_forms": ["one that isn't listed", "one that isn't listed"], "atoms_that_move_A": [["Cu", 2.6]], "Cu_at_the_top": {"height_A": -2.53, "neighbours_A": {"Cu": [2.35, 2.4, 2.53, 2.79, 2.86], "Pt": [2.42]}, "next_atom_beyond_those_A": 3.0, "Voronoi_volume_A3": 16.1, "Bader_charge_e": 0.16}, "top_over_the_lowest_form_eV": {"r²SCAN": 1.3}}, {"hop": 2, "between_forms": ["E", "one that isn't listed"], "atoms_that_move_A": [["Cu", 2.62]], "Cu_at_the_top": {"height_A": -2.73, "neighbours_A": {"Cu": [2.31, 2.32, 2.33, 2.61, 2.68, 2.73], "Pt": [2.5]}, "next_atom_beyond_those_A": 3.01, "Voronoi_volume_A3": 14.6, "Bader_charge_e": 0.14}, "top_over_the_lowest_form_eV": {"r²SCAN": 1.32}}, {"hop": 3, "between_forms": ["D", "E"], "atoms_that_move_A": [["Pt", 2.72]], "Pt_at_the_top": {"height_A": -2.78, "neighbours_A": {"Cu": [2.39, 2.45, 2.5, 2.57, 2.63, 2.67, 2.72, 2.74]}, "next_atom_beyond_those_A": 3.1, "Voronoi_volume_A3": 14.8, "Bader_charge_e": -0.65}, "top_over_its_two_ends_eV": {"r²SCAN": [0.92, 0.89]}, "top_over_the_lowest_form_eV": {"r²SCAN": 1.35}}], "lowest_route_along_[-101]": {"hops_in_a_repeat": 13, "repeat_A": {"[-101]": 7.58, "[1-21]": 0.0}, "highest_hop": 3, "migration_barrier_eV": {"r²SCAN": 1.35, "PBEsol": 1.33, "RPBE": 1.24}}, "lowest_route_along_[1-21]": {"hops_in_a_repeat": 13, "repeat_A": {"[-101]": 3.79, "[1-21]": 6.57}, "highest_hop": 3, "migration_barrier_eV": {"r²SCAN": 1.35, "PBEsol": 1.33, "RPBE": 1.24}}}, {"defect": "Pt as an interstitial, or on a site beside an interstitial Cu atom", "searched": {"PET-MAD": {"starts": 180, "forms": 44, "paths": 705}, "r²SCAN": {"forms": 18, "paths": 10, "further_tops_looked_at": 16}}, "forms": [{"form": "A", "Pt": {"height_A": -2.66, "neighbours_A": {"Cu": [2.47, 2.55, 2.56, 2.58, 2.58, 2.61, 2.62, 2.63, 2.63, 2.66, 2.67]}, "next_atom_beyond_those_A": 3.04, "Voronoi_volume_A3": 13.0, "from_the_nearest_Cu_site_A": 0.09, "Bader_charge_e": -0.68}, "Cu_atom_farthest_off_a_site": {"height_A": -1.18, "neighbours_A": {"N": [1.95], "Cu": [2.3, 2.31, 2.38], "Si": [2.54]}, "next_atom_beyond_those_A": 2.67, "Voronoi_volume_A3": 12.6, "from_the_nearest_Cu_site_A": 2.08}, "Pt_to_that_A": 3.04, "host_atoms_well_off_their_sites": 1, "over_the_lowest_form_eV": {"r²SCAN": 0.0}}, {"form": "B", "Pt": {"height_A": -0.74, "neighbours_A": {"N": [2.17], "Si": [2.34], "Cu": [2.47, 2.54, 2.56, 2.57, 2.59, 2.67, 2.67]}, "next_atom_beyond_those_A": 3.13, "Voronoi_volume_A3": 12.9, "from_the_nearest_Cu_site_A": 0.15, "Bader_charge_e": -0.82}, "Cu_atom_farthest_off_a_site": {"height_A": -1.19, "neighbours_A": {"N": [1.93], "Cu": [2.32, 2.32, 2.33]}, "next_atom_beyond_those_A": 2.61, "Voronoi_volume_A3": 12.9, "from_the_nearest_Cu_site_A": 2.12}, "Pt_to_that_A": 3.62, "host_atoms_well_off_their_sites": 1, "over_the_lowest_form_eV": {"r²SCAN": 0.04}}, {"form": "C", "Pt": {"height_A": -0.73, "neighbours_A": {"N": [2.18], "Si": [2.35], "Cu": [2.48, 2.53, 2.54, 2.56, 2.6, 2.66, 2.71]}, "next_atom_beyond_those_A": 3.09, "Voronoi_volume_A3": 13.0, "from_the_nearest_Cu_site_A": 0.11, "Bader_charge_e": -0.82}, "Cu_atom_farthest_off_a_site": {"height_A": -1.22, "neighbours_A": {"N": [2.01], "Cu": [2.25, 2.3, 2.51, 2.62, 2.63, 2.64], "Si": [2.28]}, "next_atom_beyond_those_A": 2.92, "Voronoi_volume_A3": 12.2, "from_the_nearest_Cu_site_A": 1.89}, "Pt_to_that_A": 3.52, "host_atoms_well_off_their_sites": 1, "over_the_lowest_form_eV": {"r²SCAN": 0.06}}, {"form": "D", "Pt": {"height_A": -1.2, "neighbours_A": {"N": [2.2], "Si": [2.26], "Cu": [2.34, 2.43, 2.55, 2.58, 2.71, 2.73, 2.77]}, "next_atom_beyond_those_A": 2.96, "Voronoi_volume_A3": 13.0, "from_the_nearest_Cu_site_A": 1.8, "Bader_charge_e": -0.8}, "over_the_lowest_form_eV": {"r²SCAN": 0.89}}, {"form": "E", "Pt": {"height_A": -0.93, "neighbours_A": {"Si": [2.36], "N": [2.39], "Cu": [2.47, 2.49, 2.57, 2.68, 2.7, 2.72, 2.72, 2.81]}, "next_atom_beyond_those_A": 3.19, "Voronoi_volume_A3": 13.8, "from_the_nearest_Cu_site_A": 0.32, "Bader_charge_e": -0.84}, "Cu_atom_farthest_off_a_site": {"height_A": -1.31, "neighbours_A": {"N": [2.12], "Si": [2.35], "Cu": [2.38, 2.39, 2.39, 2.4, 2.61, 2.67, 2.79]}, "next_atom_beyond_those_A": 2.92, "Voronoi_volume_A3": 11.9, "from_the_nearest_Cu_site_A": 1.9}, "Pt_to_that_A": 3.79, "host_atoms_well_off_their_sites": 2, "over_the_lowest_form_eV": {"r²SCAN": 1.73}}], "lowest_form_over_the_lowest_state_of_Pt_here_eV": {"r²SCAN": 0.5, "PBEsol": 0.42, "RPBE": 0.29}, "main_hops": [{"hop": 1, "between_forms": ["one that isn't listed", "one that isn't listed"], "atoms_that_move_A": [["Cu", 2.89], ["Cu", 2.83], ["Pt", 2.69]], "Pt_at_the_top": {"height_A": -2.86, "neighbours_A": {"Cu": [2.39, 2.42, 2.48, 2.5, 2.51, 2.53, 2.71, 2.75, 2.95, 2.97]}, "next_atom_beyond_those_A": 3.15, "Voronoi_volume_A3": 13.5, "Bader_charge_e": -0.62}, "top_over_the_lowest_form_eV": {"r²SCAN": 1.93}}, {"hop": 2, "between_forms": ["E", "B"], "atoms_that_move_A": [["Cu", 2.66], ["Cu", 1.79], ["Cu", 0.81]], "Cu_at_the_top": {"height_A": -3.17, "neighbours_A": {"Cu": [2.28, 2.28, 2.28, 2.35, 2.39, 2.67, 2.8], "Pt": [2.56]}, "next_atom_beyond_those_A": 2.86, "Voronoi_volume_A3": 12.5, "Bader_charge_e": 0.06}, "top_over_its_two_ends_eV": {"r²SCAN": [0.21, 1.9]}, "top_over_the_lowest_form_eV": {"r²SCAN": 1.94}}, {"hop": 3, "between_forms": ["D", "C"], "atoms_that_move_A": [["Cu", 3.5], ["Pt", 2.75]], "Pt_at_the_top": {"height_A": -1.21, "neighbours_A": {"Si": [2.24], "Cu": [2.34, 2.43, 2.43, 2.47, 2.48, 2.5]}, "next_atom_beyond_those_A": 2.97, "Voronoi_volume_A3": 13.1, "Bader_charge_e": -1.16}, "top_over_its_two_ends_eV": {"r²SCAN": [1.06, 1.89]}, "top_over_the_lowest_form_eV": {"r²SCAN": 1.95}}], "lowest_route_along_[-101]": {"hops_in_a_repeat": 15, "repeat_A": {"[-101]": 7.58, "[1-21]": 0.0}, "highest_hop": 3, "migration_barrier_eV": {"r²SCAN": 1.95, "PBEsol": 2.31, "RPBE": 1.57}}, "lowest_route_along_[1-21]": {"hops_in_a_repeat": 15, "repeat_A": {"[-101]": 3.79, "[1-21]": 6.57}, "highest_hop": 3, "migration_barrier_eV": {"r²SCAN": 1.95, "PBEsol": 2.31, "RPBE": 1.57}}}], "result": {"in the perfect crystal": {"carried_in_r²SCAN_by": "Pt in place of Cu, with one Cu vacancy", "activation_energy_eV": {"r²SCAN": 2.31, "PBEsol": 2.43, "RPBE": 2.05}}, "along [-101]": {"carried_in_r²SCAN_by": "Pt in place of Cu, with one Cu vacancy", "activation_energy_eV": {"r²SCAN": 2.05, "PBEsol": 2.13, "RPBE": 1.84}}, "along [1-21]": {"carried_in_r²SCAN_by": "Pt in place of Cu, with one Cu vacancy", "activation_energy_eV": {"r²SCAN": 2.05, "PBEsol": 2.13, "RPBE": 1.84}}, "segregation_energy_eV_negative_if_bound": {"r²SCAN": -0.17, "PBEsol": -0.15, "RPBE": -0.15}, "easiest_top_over_the_lowest_state_in_the_perfect_crystal_eV": {"r²SCAN": 1.89, "PBEsol": 1.98, "RPBE": 1.68}, "easiest_direction_less_the_perfect_crystal_eV": {"r²SCAN": -0.26, "PBEsol": -0.3, "RPBE": -0.21}, "agreement": "The methods agree on the sign. In r²SCAN, PBEsol and RPBE the activation energy is lower along the interface. They span 0.09 eV, or 30% of the largest.", "with_the_segregation_energy_counted": {"about": "That difference plus the segregation energy is the change in the activation energy of the flux of Pt, while it's dilute and in equilibrium with the perfect crystal. A strongly bound one soon fills its sites, and then gains less.", "easiest_direction_less_the_perfect_crystal_eV": {"r²SCAN": -0.43, "PBEsol": -0.45, "RPBE": -0.37}, "agreement": "The methods agree on the sign. In r²SCAN, PBEsol and RPBE that flux has a lower activation energy along the interface. They span 0.08 eV, or 18% of the largest."}, "log10_rates": {"about": "The common logarithm of (kT/h) exp(−E/kT), per second, with that activation energy as E. The prefactor is assumed, and entropies and correlation are left out, so it may be off by a few powers of ten.", "at_100_C": {"easiest direction": {"r²SCAN": -14.8, "PBEsol": -15.9, "RPBE": -12.0, "spread": 3.9}, "perfect crystal": {"r²SCAN": -18.3, "PBEsol": -19.9, "RPBE": -14.8, "spread": 5.1}}, "at_400_C": {"easiest direction": {"r²SCAN": -2.2, "PBEsol": -2.8, "RPBE": -0.6, "spread": 2.2}, "perfect crystal": {"r²SCAN": -4.1, "PBEsol": -5.0, "RPBE": -2.2, "spread": 2.8}}}}, "structures": {"of": "Pt in place of Cu, with one Cu vacancy, at the interface, relaxed in r²SCAN", "cell_A": [[7.5849, 0.0, 0.0], [-3.7924, 6.5687, 0.0], [0.0, 0.0, 25.8632]], "interface_at_z_A": 12.93, "symbols": "Si Si Si N N N N Si Si Si N N N N Cu Cu Cu Cu Cu Cu Cu Cu Cu Si Si Si N N N N Si Si Si N N N N Si Si Si N N N N Si Si Si N N N N Si Si Si N N N N Si Si Si N N N N Cu Cu Cu Cu Cu Cu Cu Cu Cu Cu Cu Cu Cu Cu Cu Cu Cu Cu Cu Cu Cu Cu Cu Cu Cu Cu Cu Cu Cu Cu Cu Cu Cu Cu Cu Cu Cu Cu Cu Cu Cu Cu Cu Cu Cu Cu Cu Cu Cu Pt", "lowest_form_A": [[0.22, 2.67, 22.4], [1.38, 5.42, 22.4], [-1.58, 5.06, 22.4], [0.01, 4.39, 22.44], [6.22, 1.98, 22.35], [2.78, 4.4, 22.35], [2.4, 0.21, 22.35], [3.6, 3.95, 23.8], [2.38, 1.15, 23.8], [5.42, 1.49, 23.8], [3.8, 2.2, 23.8], [-2.41, 4.61, 23.84], [1.02, 2.18, 23.84], [1.41, 6.37, 23.84], [2.53, 3.04, 25.83], [1.3, 5.21, 25.47], [3.7, 0.68, 25.83], [5.16, 2.87, 25.83], [3.75, 5.14, 25.85], [6.37, 0.77, 25.85], [0.07, 2.86, 25.47], [-1.35, 5.09, 25.47], [1.28, 0.68, 25.85], [0.27, 2.68, 13.64], [1.39, 5.49, 13.6], [-1.62, 5.08, 13.6], [0.0, 4.4, 13.46], [6.31, 1.98, 13.69], [2.75, 4.4, 13.61], [2.47, 0.21, 13.66], [3.61, 3.92, 15.05], [2.46, 1.19, 15.09], [5.43, 1.53, 15.07], [3.84, 2.21, 15.0], [-2.4, 4.62, 15.1], [1.08, 2.23, 15.13], [1.41, 6.37, 15.11], [0.22, 2.68, 16.56], [1.41, 5.42, 16.55], [-1.56, 5.09, 16.55], [0.02, 4.39, 16.52], [6.23, 1.96, 16.56], [2.81, 4.41, 16.54], [2.41, 0.24, 16.55], [3.61, 3.92, 17.99], [2.42, 1.18, 18.0], [5.4, 1.51, 18.0], [3.81, 2.2, 17.99], [-2.39, 4.63, 18.0], [1.02, 2.19, 18.02], [1.42, 6.36, 18.01], [0.21, 2.68, 19.47], [1.4, 5.42, 19.47], [-1.57, 5.07, 19.47], [0.01, 4.39, 19.47], [6.22, 1.96, 19.46], [2.8, 4.41, 19.45], [2.4, 0.23, 19.46], [3.61, 3.92, 20.9], [2.41, 1.17, 20.91], [5.39, 1.51, 20.91], [3.8, 2.2, 20.93], [-2.4, 4.62, 20.92], [1.01, 2.19, 20.93], [1.41, 6.36, 20.92], [3.78, 2.19, 1.99], [2.48, 4.41, 1.97], [1.24, 6.56, 1.95], [-1.24, 2.21, 1.97], [-2.53, 4.38, 1.95], [-0.01, 0.0, 2.01], [1.25, 2.21, 1.94], [-0.01, 4.38, 1.67], [-1.28, 6.52, 1.96], [5.03, 1.46, 4.02], [3.76, 3.66, 4.02], [2.49, 5.84, 4.03], [-0.03, 1.47, 4.03], [-1.28, 3.66, 3.99], [-2.56, 5.83, 4.03], [2.49, 1.45, 4.01], [1.21, 3.66, 3.98], [-0.03, 5.82, 3.98], [-0.06, 2.92, 6.08], [-1.31, 5.1, 6.08], [1.2, 0.72, 6.09], [2.47, 2.91, 6.06], [1.2, 5.1, 6.07], [3.74, 0.72, 6.06], [5.01, 2.92, 6.08], [3.74, 5.11, 6.09], [6.27, 0.73, 6.1], [1.19, 2.17, 8.13], [-0.08, 4.37, 8.16], [2.45, 0.0, 8.13], [3.73, 2.18, 8.12], [2.46, 4.36, 8.12], [4.98, -0.0, 8.12], [6.25, 2.19, 8.18], [-2.6, 4.37, 8.14], [-0.07, -0.01, 8.17], [2.47, 1.48, 10.22], [1.13, 3.61, 10.18], [-0.12, 5.82, 10.18], [4.95, 1.48, 10.22], [3.73, 3.6, 10.18], [-0.06, 1.49, 10.24], [-1.38, 3.65, 10.25], [-2.55, 5.84, 10.22], [2.37, 3.0, 12.22], [6.22, 0.72, 12.29], [4.07, 5.0, 12.23], [1.19, 0.84, 12.26], [3.79, 0.66, 12.25], [2.41, 5.8, 10.33]], "top_of_the_easiest_route_A": [[0.22, 2.67, 22.4], [1.38, 5.42, 22.4], [-1.58, 5.06, 22.4], [0.01, 4.39, 22.44], [6.22, 1.98, 22.35], [2.78, 4.4, 22.35], [2.4, 0.21, 22.35], [3.6, 3.95, 23.8], [2.38, 1.15, 23.8], [5.42, 1.49, 23.8], [3.8, 2.2, 23.8], [-2.41, 4.61, 23.84], [1.02, 2.18, 23.84], [1.41, 6.37, 23.84], [2.53, 3.04, 25.83], [1.3, 5.21, 25.47], [3.7, 0.68, 25.83], [5.16, 2.87, 25.83], [3.75, 5.14, 25.85], [6.37, 0.77, 25.85], [0.07, 2.86, 25.47], [-1.35, 5.09, 25.47], [1.28, 0.68, 25.85], [0.22, 2.7, 13.61], [1.31, 5.53, 13.62], [-1.68, 5.05, 13.61], [-0.04, 4.43, 13.5], [6.17, 2.13, 13.68], [2.67, 4.45, 13.64], [2.34, 0.2, 13.64], [3.52, 3.95, 15.07], [2.36, 1.18, 15.06], [5.33, 1.58, 15.09], [3.73, 2.23, 14.98], [-2.47, 4.63, 15.11], [0.97, 2.21, 15.11], [1.36, 6.42, 15.13], [0.16, 2.7, 16.56], [1.35, 5.45, 16.56], [-1.62, 5.1, 16.55], [-0.04, 4.42, 16.52], [6.16, 2.0, 16.56], [2.75, 4.42, 16.55], [2.35, 0.25, 16.54], [3.57, 3.93, 18.0], [2.38, 1.19, 18.0], [5.35, 1.53, 18.01], [3.76, 2.22, 17.99], [-2.44, 4.64, 18.01], [0.98, 2.2, 18.0], [1.38, 6.38, 18.02], [0.18, 2.68, 19.47], [1.37, 5.43, 19.47], [-1.6, 5.08, 19.46], [-0.02, 4.4, 19.47], [6.19, 1.98, 19.46], [2.77, 4.41, 19.46], [2.37, 0.24, 19.45], [3.6, 3.92, 20.9], [2.4, 1.17, 20.91], [5.37, 1.51, 20.91], [3.79, 2.2, 20.93], [-2.41, 4.62, 20.92], [1.0, 2.19, 20.92], [1.4, 6.36, 20.93], [3.85, 2.17, 1.98], [2.54, 4.38, 1.98], [1.3, 6.54, 1.95], [-1.17, 2.19, 1.96], [-2.46, 4.36, 1.94], [0.04, -0.01, 2.01], [1.31, 2.18, 1.96], [0.05, 4.36, 1.68], [-1.22, 6.5, 1.96], [5.16, 1.41, 4.02], [3.88, 3.6, 4.0], [2.6, 5.79, 4.03], [0.09, 1.43, 4.03], [-1.16, 3.63, 4.0], [-2.44, 5.79, 4.01], [2.63, 1.41, 4.0], [1.34, 3.62, 4.01], [0.08, 5.78, 4.0], [0.11, 2.88, 6.1], [-1.15, 5.06, 6.12], [1.43, 0.69, 6.02], [2.64, 2.86, 6.07], [1.37, 5.06, 6.11], [3.93, 0.66, 6.1], [5.18, 2.85, 6.09], [3.92, 5.0, 6.03], [6.45, 0.66, 6.07], [1.38, 2.08, 8.12], [0.15, 4.31, 8.2], [2.74, -0.09, 8.23], [3.89, 2.14, 8.15], [2.67, 4.34, 8.16], [5.27, -0.05, 8.19], [6.47, 2.05, 8.17], [-2.35, 4.26, 8.2], [0.29, -0.16, 7.93], [2.52, 1.39, 10.22], [1.4, 3.5, 10.15], [0.45, 5.74, 10.28], [4.95, 1.52, 10.27], [3.87, 3.71, 10.23], [-1.01, 3.38, 10.22], [-2.04, 5.58, 10.44], [2.46, 2.99, 12.27], [6.12, 0.7, 12.34], [5.12, 3.11, 12.26], [3.84, 5.23, 12.21], [1.08, 0.95, 12.17], [3.69, 0.63, 12.24], [3.34, 6.85, 10.15]]}, "notes_on_the_results": {"doubts": ["For Pt as an interstitial, or on a site beside an interstitial Cu atom, at the interface: its highest hop along [-101] moves 2 atoms at once, by 6.2 Å in all, in a cell only 7.6 Å wide, so its barrier may depend on that width.", "For Pt as an interstitial, or on a site beside an interstitial Cu atom, at the interface: its highest hop along [1-21] moves 2 atoms at once, by 6.2 Å in all, in a cell only 7.6 Å wide, so its barrier may depend on that width."]}, "run_times": ["search for forms and paths on the learned potential PET-MAD, 25 runs (107 to 117 atoms): 1 to 2,982 s each on 8 vCPUs (AMD EPYC, AMD EPYC 9755, Intel Xeon).", "search for forms and paths on the learned potential PET-MAD, 3 runs (115 to 117 atoms): 42 to 6,121 s each on 16 vCPUs (AMD EPYC).", "force constants on the learned potential PET-MAD, from which DFT's optimiser starts, 19 runs (115 to 117 atoms): 46 to 162 s each on 8 vCPUs (AMD EPYC, AMD EPYC 9755, Intel Xeon).", "r²SCAN relaxations of forms, paths and saddles in the DFT code, 25 runs (115 to 117 atoms): 9 to 158 s each on one H100.", "r²SCAN single point, with a search for lower electronic states, in the DFT code, 21 runs (107 to 117 atoms): 31 to 45 s each on one H100.", "PBEsol stresses of the perfect crystal, for its lattice, in the DFT code (1 atoms): 4 s on 16 vCPUs (AMD EPYC).", "PBEsol single point, with a search for lower electronic states, in the DFT code, 15 runs (107 to 117 atoms): 20 to 28 s each on one H100.", "RPBE stresses of the perfect crystal, for its lattice, in the DFT code (1 atoms): 5 s on 16 vCPUs (AMD EPYC).", "RPBE single point, with a search for lower electronic states, in the DFT code, 15 runs (107 to 117 atoms): 19 to 30 s each on one H100.", "PBEsol single point, with a search for lower electronic states, in the DFT code (116 atoms): 24 s on one H200.", "RPBE single point, with a search for lower electronic states, in the DFT code (116 atoms): 19 s on one H200.", "r²SCAN relaxations of forms, paths and saddles in the DFT code, 5 runs (107 to 108 atoms): 141 to 454 s each on 8 vCPUs (AMD EPYC).", "r²SCAN single point, with a search for lower electronic states, in the DFT code, 5 runs (107 to 108 atoms): 41 to 53 s each on one H200.", "r²SCAN single point, with a search for lower electronic states, in the DFT code (108 atoms): 474 s on 16 vCPUs (AMD EPYC)."]}